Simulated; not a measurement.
{"series": "Core-level shifts of the host's atoms around a guest on a site of Ga next to a vacancy of Sb in zinc-blende GaSb", "what_changes": "the guest and the charge, and with them at times the shape or the kind of site", "about": "These values are gathered from the members' own records, and the series may have further members that aren't given here. A pair of members is compared in the methods that have both. The methods disagree on it if two put it in opposite orders, each by more than any stated margin, and it's otherwise too close to tell if one is within that margin. Signs are counted likewise. A percentage is null where the mean size is within the margin. Agreement between methods doesn't show that they're right.", "quantities": [{"quantity": "the Sb 3d shift of the defect's own Sb, or else of the one whose bonds it changes most, or if our count of bonds finds none, of the one within 5.5 Å that has the largest initial-state shift, against its own site in the perfect crystal (or, if it's on none, the mean of the sites), in eV", "methods_and_checks": ["Each is a ΔSCF shift in VASP, with a whole core hole, on r²SCAN's structure in a cell of 216 sites, and is positive for a higher binding energy. A small v is a vacancy. This method missed its lab check: r²SCAN's shifts of hosts' atoms were a mean 56% off those measured for the same bonds at surfaces, at interfaces and in films, mostly too large at charged defects and too small at neutral ones, and its shifts of guests were 89% off. That of Si–H in silicon had the wrong sign, and no metal's line was checked. With one k-point, atoms that should be alike beside a deep defect in silicon can differ in their places and shifts, and the most shifted of them is the one given. This host's narrow gap probably gives it the same error."], "members": [{"member": "Be_Ga–v_Sb(+2)", "note": "The Sb is on or near a site of its own, 2.4 Å from the nearest part of the defect, and has 1 Be at 2.41 Å and 3 Ga at 2.65 to 2.67 Å.", "r²SCAN": 0.2, "HSE06": 0.21, "PBEsol": 0.2}, {"member": "Be_Ga–v_Sb(0)", "note": "The Sb is on or near a site of its own, 2.4 Å from the nearest part of the defect, and has 1 Be at 2.41 Å and 3 Ga at 2.65 to 2.66 Å.", "r²SCAN": -0.16, "HSE06": -0.16, "PBEsol": -0.15}, {"member": "Zn_Ga–v_Sb(+2)", "note": "The Sb is on or near a site of its own, 2.6 Å from the nearest part of the defect, and has 1 Zn at 2.57 Å and 3 Ga at 2.63 to 2.66 Å.", "r²SCAN": 0.14, "PBEsol": 0.15}, {"member": "Zn_Ga–v_Sb(0)", "note": "The Sb is on or near a site of its own, 2.6 Å from the nearest part of the defect, and has 1 Zn at 2.57 Å and 3 Ga at 2.64 to 2.65 Å.", "r²SCAN": -0.21, "HSE06": -0.22, "PBEsol": -0.19}], "agreement": {"margin": 0.1, "all methods": {"on_each_member's_sign": {"agree": 4, "disagree": 0}, "on_each_pair's_order": {"agree": 4, "disagree": 0, "too_close_to_tell": 2}}, "PBEsol against r²SCAN": {"on_each_member's_sign": {"agree": 4, "disagree": 0}, "on_each_pair's_order": {"agree": 4, "disagree": 0, "too_close_to_tell": 2}, "mean_difference": 0.01, "mean_absolute_difference_as_percent_of_the_mean_size": 5.6, "mean_absolute_difference_in_changes_between_members_as_percent_of_their_mean_size": 3.9}, "HSE06 against r²SCAN": {"on_each_member's_sign": {"agree": 3, "disagree": 0}, "on_each_pair's_order": {"agree": 2, "disagree": 0, "too_close_to_tell": 1}, "mean_difference": 0.0, "mean_absolute_difference_as_percent_of_the_mean_size": 3.5, "mean_absolute_difference_in_changes_between_members_as_percent_of_their_mean_size": 4.9}}}, {"quantity": "the Ga 2p shift of the defect's own Ga, or else of the one whose bonds it changes most, or if our count of bonds finds none, of the one within 5.5 Å that has the largest initial-state shift, against its own site in the perfect crystal (or, if it's on none, the mean of the sites), in eV", "methods_and_checks": ["Each is a ΔSCF shift in VASP, with a whole core hole, on r²SCAN's structure in a cell of 216 sites, and is positive for a higher binding energy. A small v is a vacancy. This method missed its lab check: r²SCAN's shifts of hosts' atoms were a mean 56% off those measured for the same bonds at surfaces, at interfaces and in films, mostly too large at charged defects and too small at neutral ones, and its shifts of guests were 89% off. That of Si–H in silicon had the wrong sign, and no metal's line was checked. With one k-point, atoms that should be alike beside a deep defect in silicon can differ in their places and shifts, and the most shifted of them is the one given. This host's narrow gap probably gives it the same error."], "members": [{"member": "Be_Ga–v_Sb(+2)", "note": "The Ga is on or near a site of its own, 3.2 Å from the nearest part of the defect, and has 3 Sb at 2.60 to 2.61 Å. With the hole the lowest empty level lies only 0.15 eV in r²SCAN above the highest filled one, at this k-point, and the far atoms feel only part of the charge that they do of a hole in the perfect crystal (70% in r²SCAN). So some charge may have fallen towards that hole, or another final state may lie close by, and this shift is less sure.", "r²SCAN": 0.68, "HSE06": 0.84}, {"member": "Be_Ga–v_Sb(0)", "note": "The Ga is on or near a site of its own, 3.1 Å from the nearest part of the defect, and has 3 Sb at 2.61 Å. With the hole the far atoms feel only part of the charge that they do of a hole in the perfect crystal (63% in r²SCAN and 66% in PBEsol). So some charge may have fallen towards that hole, or another final state may lie close by, and this shift is less sure.", "r²SCAN": 0.27, "HSE06": 0.42, "PBEsol": 0.2}, {"member": "Zn_Ga–v_Sb(+2)", "note": "The Ga is on or near a site of its own, 3.2 Å from the nearest part of the defect, and has 3 Sb at 2.60 to 2.61 Å. With the hole the lowest empty level lies only 0.15 eV in r²SCAN and 0.12 eV in PBEsol above the highest filled one, at this k-point, and the far atoms feel only part of the charge that they do of a hole in the perfect crystal (57% in r²SCAN and 65% in PBEsol). So some charge may have fallen towards that hole, or another final state may lie close by, and this shift is less sure.", "r²SCAN": 0.68, "HSE06": 0.85, "PBEsol": 0.6}, {"member": "Zn_Ga–v_Sb(0)", "note": "The Ga is on or near a site of its own, 3.1 Å from the nearest part of the defect, and has 3 Sb at 2.61 Å. With the hole the far atoms feel only part of the charge that they do of a hole in the perfect crystal (57% in r²SCAN, 70% in HSE06 and 61% in PBEsol). So some charge may have fallen towards that hole, or another final state may lie close by, and this shift is less sure.", "r²SCAN": 0.27, "HSE06": 0.42, "PBEsol": 0.2}], "agreement": {"margin": 0.1, "all methods": {"on_each_member's_sign": {"agree": 4, "disagree": 0}, "on_each_pair's_order": {"agree": 4, "disagree": 0, "too_close_to_tell": 2}}, "HSE06 against r²SCAN": {"on_each_member's_sign": {"agree": 4, "disagree": 0}, "on_each_pair's_order": {"agree": 4, "disagree": 0, "too_close_to_tell": 2}, "mean_difference": 0.157, "mean_absolute_difference_as_percent_of_the_mean_size": 33.2, "mean_absolute_difference_in_changes_between_members_as_percent_of_their_mean_size": 4.3}, "PBEsol against r²SCAN": {"on_each_member's_sign": {"agree": 3, "disagree": 0}, "on_each_pair's_order": {"agree": 2, "disagree": 0, "too_close_to_tell": 1}, "mean_difference": -0.0733, "mean_absolute_difference_as_percent_of_the_mean_size": 18.0, "mean_absolute_difference_in_changes_between_members_as_percent_of_their_mean_size": 2.4}}}]}